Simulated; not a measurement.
{"series": "Ordered monolayers: R = phenyl; Ge(111), with one H on each top Ge atom; 3.61 molecules per nm²", "what_changes": "the head", "about": "These values are gathered from the members' own records, and the series may have further members that aren't given here. A pair of members is compared in the methods that have both. The methods disagree on it if two put it in opposite orders, each by more than any stated margin, and it's otherwise too close to tell if one is within that margin. Signs are counted likewise. A percentage is null where the mean size is within the margin. Agreement between methods doesn't show that they're right.", "quantities": [{"quantity": "the energy of the equation, per molecule, in eV", "methods_and_checks": ["Plane-wave PAW DFT in VASP 6.6.1, at 0 K with no vibrations. rev-vdW-DF2 relaxed the structures, and r²SCAN+rVV10, optB88-vdW and BEEF-vdW are single points on those. These calculations missed our marks against measured monolayers, as their changes of work function are off by 69 to 87%, mostly too negative, and their energies are unchecked. A second, harder search of 55 random layers found a packing over 0.1 eV lower for 3 of them, by up to 0.3 eV (16%). It moved their changes of work function, which depend strongly on the packing, by about 0.14 eV (12%) on average, and by up to 1.6 eV."], "members": [{"member": "Ge–H* + R–CH=CH₂ → Ge–CH₂CH₂R*", "rev-vdW-DF2": -1.54, "r²SCAN+rVV10": -1.65, "optB88-vdW": -1.68, "BEEF-vdW": -1.36}, {"member": "Ge–H* + R–C≡CH → Ge–CH=CHR*", "rev-vdW-DF2": -2.24, "r²SCAN+rVV10": -2.37, "optB88-vdW": -2.36, "BEEF-vdW": -2.08}], "agreement": {"margin": 0.1, "all methods": {"on_each_member's_sign": {"agree": 2, "disagree": 0}, "on_each_pair's_order": {"agree": 1, "disagree": 0}}, "r²SCAN+rVV10 against rev-vdW-DF2": {"on_each_member's_sign": {"agree": 2, "disagree": 0}, "on_each_pair's_order": {"agree": 1, "disagree": 0}, "mean_difference": -0.12, "mean_absolute_difference_as_percent_of_the_mean_size": 6.3, "mean_absolute_difference_in_changes_between_members_as_percent_of_their_mean_size": 2.9}, "optB88-vdW against rev-vdW-DF2": {"on_each_member's_sign": {"agree": 2, "disagree": 0}, "on_each_pair's_order": {"agree": 1, "disagree": 0}, "mean_difference": -0.13, "mean_absolute_difference_as_percent_of_the_mean_size": 6.9, "mean_absolute_difference_in_changes_between_members_as_percent_of_their_mean_size": 2.9}, "BEEF-vdW against rev-vdW-DF2": {"on_each_member's_sign": {"agree": 2, "disagree": 0}, "on_each_pair's_order": {"agree": 1, "disagree": 0}, "mean_difference": 0.17, "mean_absolute_difference_as_percent_of_the_mean_size": 9.0, "mean_absolute_difference_in_changes_between_members_as_percent_of_their_mean_size": 2.9}}}, {"quantity": "the change of work function, in eV", "methods_and_checks": ["Plane-wave PAW DFT in VASP 6.6.1, at 0 K with no vibrations. rev-vdW-DF2 relaxed the structures, and r²SCAN+rVV10, optB88-vdW and BEEF-vdW are single points on those. These calculations missed our marks against measured monolayers, as their changes of work function are off by 69 to 87%, mostly too negative, and their energies are unchecked. A second, harder search of 55 random layers found a packing over 0.1 eV lower for 3 of them, by up to 0.3 eV (16%). It moved their changes of work function, which depend strongly on the packing, by about 0.14 eV (12%) on average, and by up to 1.6 eV."], "members": [{"member": "Ge–H* + R–CH=CH₂ → Ge–CH₂CH₂R*", "rev-vdW-DF2": -0.49, "r²SCAN+rVV10": -0.47, "optB88-vdW": -0.5, "BEEF-vdW": -0.49}, {"member": "Ge–H* + R–C≡CH → Ge–CH=CHR*", "rev-vdW-DF2": -0.82, "r²SCAN+rVV10": -0.83, "optB88-vdW": -0.83, "BEEF-vdW": -0.82}], "agreement": {"margin": 0.3, "all methods": {"on_each_member's_sign": {"agree": 2, "disagree": 0}, "on_each_pair's_order": {"agree": 1, "disagree": 0}}, "r²SCAN+rVV10 against rev-vdW-DF2": {"on_each_member's_sign": {"agree": 2, "disagree": 0}, "on_each_pair's_order": {"agree": 1, "disagree": 0}, "mean_difference": 0.005, "mean_absolute_difference_as_percent_of_the_mean_size": 2.3, "mean_absolute_difference_in_changes_between_members_as_percent_of_their_mean_size": 9.1}, "optB88-vdW against rev-vdW-DF2": {"on_each_member's_sign": {"agree": 2, "disagree": 0}, "on_each_pair's_order": {"agree": 1, "disagree": 0}, "mean_difference": -0.01, "mean_absolute_difference_as_percent_of_the_mean_size": 1.5, "mean_absolute_difference_in_changes_between_members_as_percent_of_their_mean_size": 0.0}, "BEEF-vdW against rev-vdW-DF2": {"on_each_member's_sign": {"agree": 2, "disagree": 0}, "on_each_pair's_order": {"agree": 1, "disagree": 0}, "mean_difference": 0.0, "mean_absolute_difference_as_percent_of_the_mean_size": 0.0, "mean_absolute_difference_in_changes_between_members_as_percent_of_their_mean_size": 0.0}}}]}